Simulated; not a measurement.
{"series": "Selective deposition: each precursor on a layer of OctSH [1-octanethiol] on bare W(110)", "what_changes": "the precursor", "about": "These values are gathered from the members' own records, and the series may have further members that aren't given here. A pair of members is compared in the methods that have both. The methods disagree on it if two put it in opposite orders, each by more than any stated margin, and it's otherwise too close to tell if one is within that margin. Signs are counted likewise. A percentage is null where the mean size is within the margin. Agreement between methods doesn't show that they're right.", "quantities": [{"quantity": "the whole precursor's adsorption energy on the full layer, in eV", "methods_and_checks": ["Plane-wave PAW DFT on slabs in the DFT code. Learned potentials proposed the structures, r²SCAN+rVV10 converged them, and any other method is a single point on those. Energies have no zero-point terms. Each member has the fastest of its searched reactions, by transition-state theory at 250 °C and 10 Pa, so the sort can change along the series. A product can fall back until its by-product leaves, or until a further step uses it up, which is assumed to take a second. An H atom that splits off an arriving molecule on a metal is assumed not to return. The layer is one packing in a small periodic cell, on an ideal slab, and a missing molecule repeats in every cell. A real layer has a range of gaps, and boundaries and dirt, and can spread aside to make room. A co-reactant can also change it, as by hydrolysing a silane's remaining ligands. So these numbers don't say whether a real film grows. No barrier in a layer has been checked against a measurement. Forty cases on layers were searched again, from another seed and with twice the effort. In r²SCAN+rVV10, 76 bound states moved by 0.06 eV on average (5% of the binding), and three were lower by 0.2 to 0.9 eV. 126 reactions' tops moved by 0.15 eV (13% of their mean distance from the gas's level): 12 were lower by 0.2 to 1.3 eV, and 14 higher by 0.2 to 1.0. So the fastest rate at 250 °C moved over a hundredfold on 17 of 75 faces. Both searches share their potentials and their rules for sites, and can miss the same path. These are calculated steps on ideal slabs, and no forecast of whether or where a film grows, even where the methods agree. A rule that we built on such steps called 22 of 50 published cases of selective deposition rightly (44%), where always saying “no selectivity” gets 25."], "members": [{"member": "HfCl₄ [hafnium tetrachloride]", "r²SCAN+rVV10": -0.29, "rev-vdW-DF2": -0.26, "optB88-vdW": -0.41}, {"member": "Mo(CO)₆ [hexacarbonylmolybdenum]", "r²SCAN+rVV10": -0.3, "rev-vdW-DF2": -0.25, "optB88-vdW": -0.41}, {"member": "MoCl₅ [molybdenum pentachloride]", "note": "It's held by a transfer of charge, with no bond, and so this depends on its coverage.", "r²SCAN+rVV10": -0.92, "rev-vdW-DF2": -0.78, "optB88-vdW": -0.94}]}, {"quantity": "the energy of the fastest reaction's top on the full layer, from the reactants, in eV", "methods_and_checks": ["Plane-wave PAW DFT on slabs in the DFT code. Learned potentials proposed the structures, r²SCAN+rVV10 converged them, and any other method is a single point on those. Energies have no zero-point terms. Each member has the fastest of its searched reactions, by transition-state theory at 250 °C and 10 Pa, so the sort can change along the series. A product can fall back until its by-product leaves, or until a further step uses it up, which is assumed to take a second. An H atom that splits off an arriving molecule on a metal is assumed not to return. The layer is one packing in a small periodic cell, on an ideal slab, and a missing molecule repeats in every cell. A real layer has a range of gaps, and boundaries and dirt, and can spread aside to make room. A co-reactant can also change it, as by hydrolysing a silane's remaining ligands. So these numbers don't say whether a real film grows. No barrier in a layer has been checked against a measurement. Forty cases on layers were searched again, from another seed and with twice the effort. In r²SCAN+rVV10, 76 bound states moved by 0.06 eV on average (5% of the binding), and three were lower by 0.2 to 0.9 eV. 126 reactions' tops moved by 0.15 eV (13% of their mean distance from the gas's level): 12 were lower by 0.2 to 1.3 eV, and 14 higher by 0.2 to 1.0. So the fastest rate at 250 °C moved over a hundredfold on 17 of 75 faces. Both searches share their potentials and their rules for sites, and can miss the same path. These are calculated steps on ideal slabs, and no forecast of whether or where a film grows, even where the methods agree. A rule that we built on such steps called 22 of 50 published cases of selective deposition rightly (44%), where always saying “no selectivity” gets 25."], "members": [{"member": "HfCl₄ [hafnium tetrachloride]", "note": "HfCl₄ → HfCl₃* + Cl*.", "r²SCAN+rVV10": 2.62, "rev-vdW-DF2": 3.09, "optB88-vdW": 3.27}, {"member": "Mo(CO)₆ [hexacarbonylmolybdenum]", "note": "[C₈H₁₇S]* + Mo(CO)₆ → [C₈H₁₇S]Mo(CO)₅* + CO, where the inhibitor's group is in square brackets. Its top is a constrained structure, and no saddle.", "r²SCAN+rVV10": 3.82, "rev-vdW-DF2": 4.62, "optB88-vdW": 4.79}, {"member": "MoCl₅ [molybdenum pentachloride]", "note": "[C₈H₁₇S]* + MoCl₅ → Cl* + [C₈H₁₇S]MoCl₄, where the inhibitor's group is in square brackets, and the product has changes beyond this equation (with all the products on the surface, 1 more Cl parted from the Mo). Its top is a constrained structure, and no saddle. Somewhere on its path other bonds changed too, or an inhibitor was pushed up.", "r²SCAN+rVV10": 1.47, "rev-vdW-DF2": 2.45, "optB88-vdW": 2.42}]}, {"quantity": "the whole precursor's adsorption energy on the layer with one molecule missing, in eV", "methods_and_checks": ["Plane-wave PAW DFT on slabs in the DFT code. Learned potentials proposed the structures, r²SCAN+rVV10 converged them, and any other method is a single point on those. Energies have no zero-point terms. Each member has the fastest of its searched reactions, by transition-state theory at 250 °C and 10 Pa, so the sort can change along the series. A product can fall back until its by-product leaves, or until a further step uses it up, which is assumed to take a second. An H atom that splits off an arriving molecule on a metal is assumed not to return. The layer is one packing in a small periodic cell, on an ideal slab, and a missing molecule repeats in every cell. A real layer has a range of gaps, and boundaries and dirt, and can spread aside to make room. A co-reactant can also change it, as by hydrolysing a silane's remaining ligands. So these numbers don't say whether a real film grows. No barrier in a layer has been checked against a measurement. Forty cases on layers were searched again, from another seed and with twice the effort. In r²SCAN+rVV10, 76 bound states moved by 0.06 eV on average (5% of the binding), and three were lower by 0.2 to 0.9 eV. 126 reactions' tops moved by 0.15 eV (13% of their mean distance from the gas's level): 12 were lower by 0.2 to 1.3 eV, and 14 higher by 0.2 to 1.0. So the fastest rate at 250 °C moved over a hundredfold on 17 of 75 faces. Both searches share their potentials and their rules for sites, and can miss the same path. These are calculated steps on ideal slabs, and no forecast of whether or where a film grows, even where the methods agree. A rule that we built on such steps called 22 of 50 published cases of selective deposition rightly (44%), where always saying “no selectivity” gets 25."], "members": [{"member": "HfCl₄ [hafnium tetrachloride]", "r²SCAN+rVV10": -0.34, "rev-vdW-DF2": -0.22, "optB88-vdW": -0.42}, {"member": "Mo(CO)₆ [hexacarbonylmolybdenum]", "r²SCAN+rVV10": -0.34, "rev-vdW-DF2": -0.19, "optB88-vdW": -0.39}, {"member": "MoCl₅ [molybdenum pentachloride]", "note": "It binds more strongly beyond a barrier to its entry. It's held by a transfer of charge, with no bond, and so this depends on its coverage.", "r²SCAN+rVV10": -1.26, "rev-vdW-DF2": -0.99, "optB88-vdW": -1.2}]}, {"quantity": "the energy of the fastest reaction's top on the layer with one molecule missing, from the reactants, in eV", "methods_and_checks": ["Plane-wave PAW DFT on slabs in the DFT code. Learned potentials proposed the structures, r²SCAN+rVV10 converged them, and any other method is a single point on those. Energies have no zero-point terms. Each member has the fastest of its searched reactions, by transition-state theory at 250 °C and 10 Pa, so the sort can change along the series. A product can fall back until its by-product leaves, or until a further step uses it up, which is assumed to take a second. An H atom that splits off an arriving molecule on a metal is assumed not to return. The layer is one packing in a small periodic cell, on an ideal slab, and a missing molecule repeats in every cell. A real layer has a range of gaps, and boundaries and dirt, and can spread aside to make room. A co-reactant can also change it, as by hydrolysing a silane's remaining ligands. So these numbers don't say whether a real film grows. No barrier in a layer has been checked against a measurement. Forty cases on layers were searched again, from another seed and with twice the effort. In r²SCAN+rVV10, 76 bound states moved by 0.06 eV on average (5% of the binding), and three were lower by 0.2 to 0.9 eV. 126 reactions' tops moved by 0.15 eV (13% of their mean distance from the gas's level): 12 were lower by 0.2 to 1.3 eV, and 14 higher by 0.2 to 1.0. So the fastest rate at 250 °C moved over a hundredfold on 17 of 75 faces. Both searches share their potentials and their rules for sites, and can miss the same path. These are calculated steps on ideal slabs, and no forecast of whether or where a film grows, even where the methods agree. A rule that we built on such steps called 22 of 50 published cases of selective deposition rightly (44%), where always saying “no selectivity” gets 25."], "members": [{"member": "HfCl₄ [hafnium tetrachloride]", "note": "HfCl₄ → HfCl₃* + Cl*. Its top is a constrained structure, and no saddle. Somewhere on its path inhibitors have moved across the face, with no barrier calculated for that.", "r²SCAN+rVV10": 0.8, "rev-vdW-DF2": 0.97, "optB88-vdW": 0.63}, {"member": "Mo(CO)₆ [hexacarbonylmolybdenum]", "note": "Mo(CO)₆ → Mo(CO)₅* + CO*. Its top is a constrained structure, and no saddle. Somewhere on its path inhibitors have moved across the face, with no barrier calculated for that. Somewhere on its path other bonds changed too, or an inhibitor was pushed up.", "r²SCAN+rVV10": 2.03, "rev-vdW-DF2": 2.57, "optB88-vdW": 2.21}, {"member": "MoCl₅ [molybdenum pentachloride]", "note": "MoCl₅ → MoCl₅*, between the inhibitors. Its top is a constrained structure, and no saddle. Somewhere on its path inhibitors have moved across the face, with no barrier calculated for that.", "r²SCAN+rVV10": -0.85, "rev-vdW-DF2": -0.19, "optB88-vdW": -0.55}]}]}